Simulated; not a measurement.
{"series": "Pd at the Σ11 (113)[1-10] symmetric tilt boundary of fcc metals", "what_changes": "the host", "about": "These values are gathered from the members' own records, and the series may have further members that aren't given here. A pair of members is compared in the methods that have both. The methods disagree on it if two put it in opposite orders, each by more than any stated margin, and it's otherwise too close to tell if one is within that margin. Signs are counted likewise. A percentage is null where the mean size is within the margin. Agreement between methods doesn't show that they're right.", "quantities": [{"quantity": "segregation energy, in eV: the guest's lowest form at the boundary less its lowest in the bulk, so negative where it's bound", "methods_and_checks": ["r²SCAN relaxations, from a learned potential's search, with the other methods as single points on those structures, scaled to their own lattices. They're at 0 K, with one guest in a small periodic cell. In our tests on 14 cases in metals, twice the area moved the lowest segregation energy by 0.04 eV on average (6% of the mean size, and at most 0.20 eV), and the change in the work of separation by 0.05 eV on average (5% of the mean size, and at most 0.39 eV). Harder searches on other potentials found a form over 0.05 eV lower, in the bulk or at the boundary, in none of 40 random cases, and on the faces in 1 of 40. This sort missed its lab check, of segregation energies in metals. Differences between guests' enthalpies in one metal were off by 0.43 eV, or 139% of their measured size. The median of three of our higher-energy boundaries stood for a polycrystal. Ours is the lowest site's energy at 0 K, while a measurement is made hot, and averages over many sites."], "members": [{"member": "Cu", "r²SCAN": -0.13, "PBEsol": -0.12, "RPBE": -0.1}, {"member": "Rh", "r²SCAN": -0.17, "PBEsol": -0.16, "RPBE": -0.16}, {"member": "Ir", "r²SCAN": -0.23, "PBEsol": -0.22, "RPBE": -0.23}], "agreement": {"margin": 0.05, "all methods": {"on_each_member's_sign": {"agree": 3, "disagree": 0}, "on_each_pair's_order": {"agree": 2, "disagree": 0, "too_close_to_tell": 1}}, "PBEsol against r²SCAN": {"on_each_member's_sign": {"agree": 3, "disagree": 0}, "on_each_pair's_order": {"agree": 2, "disagree": 0, "too_close_to_tell": 1}, "mean_difference": 0.01, "mean_absolute_difference_as_percent_of_the_mean_size": 5.7, "mean_absolute_difference_in_changes_between_members_as_percent_of_their_mean_size": 0.0}, "RPBE against r²SCAN": {"on_each_member's_sign": {"agree": 3, "disagree": 0}, "on_each_pair's_order": {"agree": 2, "disagree": 0, "too_close_to_tell": 1}, "mean_difference": 0.0133, "mean_absolute_difference_as_percent_of_the_mean_size": 7.5, "mean_absolute_difference_in_changes_between_members_as_percent_of_their_mean_size": 30.0}}}, {"quantity": "change in the ideal work of separation, in eV for each guest, when the boundary is parted into two free faces, with the guest in its lowest form on or just under either face", "methods_and_checks": ["r²SCAN relaxations, from a learned potential's search, with the other methods as single points on those structures, scaled to their own lattices. They're at 0 K, with one guest in a small periodic cell. In our tests on 14 cases in metals, twice the area moved the lowest segregation energy by 0.04 eV on average (6% of the mean size, and at most 0.20 eV), and the change in the work of separation by 0.05 eV on average (5% of the mean size, and at most 0.39 eV). Harder searches on other potentials found a form over 0.05 eV lower, in the bulk or at the boundary, in none of 40 random cases, and on the faces in 1 of 40. This sort passed its lab check, of the sign of a guest's effect on cohesion in metals. Most of those measurements are loose, and the size of the change is unchecked."], "members": [{"member": "Cu", "r²SCAN": 0.01, "PBEsol": 0.04, "RPBE": 0.03}, {"member": "Rh", "r²SCAN": -0.47, "PBEsol": -0.49, "RPBE": -0.48}, {"member": "Ir", "r²SCAN": -0.75, "PBEsol": -0.7, "RPBE": -0.8}], "agreement": {"margin": 0.05, "all methods": {"on_each_member's_sign": {"agree": 2, "disagree": 0, "too_close_to_tell": 1}, "on_each_pair's_order": {"agree": 3, "disagree": 0}}, "PBEsol against r²SCAN": {"on_each_member's_sign": {"agree": 2, "disagree": 0, "too_close_to_tell": 1}, "on_each_pair's_order": {"agree": 3, "disagree": 0}, "mean_difference": 0.02, "mean_absolute_difference_as_percent_of_the_mean_size": 8.1, "mean_absolute_difference_in_changes_between_members_as_percent_of_their_mean_size": 9.2}, "RPBE against r²SCAN": {"on_each_member's_sign": {"agree": 2, "disagree": 0, "too_close_to_tell": 1}, "on_each_pair's_order": {"agree": 3, "disagree": 0}, "mean_difference": -0.0133, "mean_absolute_difference_as_percent_of_the_mean_size": 6.5, "mean_absolute_difference_in_changes_between_members_as_percent_of_their_mean_size": 9.2}}}]}